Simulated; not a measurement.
{"film": "amorphous In–Ga–Zn oxide (In:Ga:Zn = 2:3:1)", "defect": "one F in place of an O", "series": "F atoms in place of O in amorphous In–Ga–Zn oxide (In:Ga:Zn = 2:3:1), from site to site", "method": "Plane-wave PAW DFT in our DFT code, at the one k-point (¼, ¼, ¼) and at the film's own fixed lattice. r²SCAN found the structures, with the middle of a smooth cutoff at 330 eV in the searches and then at 540 eV. HSE06, DD-PBE0 and HISS are single points at those structures, at 510 eV. DD-PBE0 has 1/ε∞ = 0.282 of exact exchange, by the film's calculated ε∞, and HISS is a double range-separated hybrid. An even number of electrons was relaxed without spin, and then tested for a lower magnetic state in r²SCAN, but not in the hybrids. \"HSE06, relaxed\" is no single point, but has each structure converged again in HSE06. At each charge DFT relaxed starting structures about the site. Where a first round of those gave a form of the wanted sort, with an even number of electrons, a learned potential proposed more. The lowest form of that sort was taken, which needn't be the lowest in the cell. Where hops were searched, it then settled, step by step, into any lower minimum that it reaches with its charge kept, either over less than 0.2 eV or, if that minimum is no hop away, by a way no higher than its lowest hop. The film wasn't annealed about it. At +1 it's the ion F⁻ at the chosen O's site, or within 2.5 Å of it. At −1, r²SCAN searched for a form that traps two further electrons on metals, of which one lies within 4.2 Å of that site or of the ion. Where there is none, or the level (+1/−1) lies over the conduction edge, it's a shallow donor as far as this search shows, and any such trap is at most metastable. Its starts had the ion at or beside its site, so that form and level are for an ion that has had no time to diffuse away. Parting into a neutral vacancy and a distant ion is often lower, and is estimated apart, where both were calculated. That adds the vacancy's formation energy to that of the added ion that is its cell's lowest in r²SCAN, with no interaction or barrier. Charge 0 wasn't searched, since all three traps of one electron that we tested gave it to the band in a larger cell. A hop moves the defect by over 1.5 Å, or changes which anions are bonded to each other. It keeps its charge all the way, and in r²SCAN has a barrier back of at least 0.15 eV. Ways on which the charge leaves for a band weren't aimed at, and don't count. A move of under 2.5 Å counts only if the ion both loses a metal and gains one. Changing places with an O was hardly searched. A hop may only cross the void that it's in, and leaving that can take several times as much, so the lowest doesn't show how mobile it is. Its hops were aimed at places between the film's atoms. Most leave its own site vacant, though an O may move in. Those by way of a second vacancy, which may be far lower, weren't searched. A hop's barrier is r²SCAN's highest saddle over the start, with no zero-point energy or correction for images. Where it has several, those within 0.1 eV of that one were tested too, and some lower ones, as where its prefactor is large. Its rate adds the waiting time over any of them that lengthens the wait by a quarter or more in some method. An untested one may still be the slowest. A rate is along that one way, and counts no time in any minimum but the start. A hop's end may fall further. A single hop may be undone, so these aren't the activation energies of diffusion. Climbing-image nudged elastic bands (NEBs) ran towards the likeliest neighbouring minima. A saddle was sought at each hump, and any that converged was relaxed down both sides, until saddles, or NEBs with no hump, joined the two ends, or a few rounds had run. The lowest hops found are given, with each sort of end in turn. Rates are from harmonic transition-state theory with quantum modes and no thermal expansion, times Skodje and Truhlar's tunnelling factor for a parabolic barrier. A prefactor is one saddle's rate divided by exp(−barrier/kT), so it includes the zero-point energy, which the barrier leaves out. Every method's rate has r²SCAN's prefactor, in which any other mode within 15 cm⁻¹ of zero counts as 15. The modes are the whole cell's, at the lower cutoff. Structures and charges are r²SCAN's. A way that was still unjoined after a few rounds of NEBs was dropped, unless those put it under every joined hop, in which case more were run. In, Ga and Zn count as bonded to O, F or N within 2.65, 2.35 and 2.5 Å, and to Cl within 0.35 more. Two anions are bonded within 2.1 Å, or 2.3 with Cl. A metal's count of O leaves out an added O₂. Its bond to O is broken or made if it passes that length by 0.15 Å on both sides.", "film's_making": "The film is modelled by 8 cubic, periodic and stoichiometric cells of 174 atoms, with no surface and no hydrogen of their own. A learned potential cooled each from a melt, at 10 K/ps from 1,900 to 700 K, at no pressure. r²SCAN relaxed the cells to zero pressure, though a cube keeps a shear stress of about 1 GPa, and aged them: it put a vacancy (neutral, and +2) or a proton at each O, or a hydride beside each metal atom, relaxed, undid that and relaxed again, and kept any form that was over 0.04 eV lower with no O–O or metal–metal bond. A wider search can still find lower ones. A sputtered or ALD film isn't made so, and its structure may differ.", "known_errors": "At 14 sites of seven such defects in two compositions, r²SCAN's search was repeated with about twice the starts and paths. Two, of F and Cl in an O's place, found lower starts and hadn't ended. Of the others' 14 lowest barriers, eight stayed within 0.05 eV, and six fell, by 3 to 23%, so a lower hop is often missed. Converged again in cells four times as large, in r²SCAN at the lower cutoff, 13 barriers moved by 0.06 eV (root mean square; 4% of their mean), and one of them by about 20%. Another, which moves 26 atoms, didn't converge there. At the same structures, 94 r²SCAN barriers, none of them O₂'s, differed in VASP by 0.05 eV (root mean square; 4% of their mean), and the oxide ion's by 9%. Against the RPA at the same structures, 131 barriers of F, Cl, N₂ and the oxide ion differed by 8% in r²SCAN, 4% in HSE06, 5% in DD-PBE0 and 14% in HISS (root mean squares, over their mean of 1.3 eV). These defects' prefactors weren't tested, and nor was the harmonic approximation.", "lab_check": "We know of no measured barrier or rate that is surely this defect's, so these values are unchecked.", "cell": {"atoms": "In24 Ga36 Zn12 O102", "side_Å": 13.04, "film's_density_g/cm³": 5.81}, "site": "cell 4, site 168 (In2Ga), an O that was chosen at random, apart from its cell's others", "charges": [{"charge": "+1", "start": {"it_is": "a fluoride ion", "its_anions": [{"atom": "F", "its_metals_(and_how_many_O_each_has)": "Ga at 1.89 Å (3 O), In at 2.12 Å (3 O)", "Bader_charge_e": -0.8}]}, "search": "18 relaxations at neighbouring places, 9 NEBs and 9 saddles, some of which may be the same", "hops": [{"hop": "F moves to another place", "its_move_Å": 3.36, "its_metals": {"kept": "In", "lost": "Ga", "gained": "InGa"}, "from_its_site_at_the_start_and_the_end_Å": [0.4, 3.7], "an_O_ends_within_1_Å_of_where_it_was": false, "saddles_on_the_way": 2, "film's_change": {"furthest_move": "F by 3.36 Å", "move_over_0.5_Å": "1 F, 2 O and 1 In", "bonds_broken": "1 In–O and 1 Ga–O", "bonds_made": "2 In–O and 1 Ga–O"}, "saddle": {"its_unstable_mode_moves_most": "F", "its_anions": [{"atom": "F", "its_metals_(and_how_many_O_each_has)": "In at 2.07 Å (4 O), Zn at 2.48 Å (4 O)", "Bader_charge_e": -0.8}], "atoms_within_3.5_Å_of_the_moving_F_xyz": "F 0.00 0.00 0.00; In -1.02 1.45 1.06; Zn -0.02 -1.69 -1.81; O -1.81 -0.29 1.93; O -0.59 2.51 -0.76; O 1.86 -1.41 -1.45; O -1.17 -2.49 -0.48; Ga -2.27 -1.62 0.65; O -0.62 -0.13 -2.89; Ga -1.16 1.53 -2.27; Ga 2.69 -1.48 0.08; O 2.17 1.84 -1.79; O 0.15 2.39 2.43; Zn 2.34 0.07 -2.60", "imaginary_wavenumber_cm⁻¹": 84}, "end": {"it_is": "a fluoride ion", "its_anions": [{"atom": "F", "its_metals_(and_how_many_O_each_has)": "Ga at 1.90 Å (3 O), In at 2.31 Å (5 O), In at 2.59 Å (4 O)", "Bader_charge_e": -0.8}]}, "end_over_the_start_eV": {"r²SCAN": 0.0, "HSE06": 0.09, "DD-PBE0": 0.12, "HISS": 0.21, "HSE06, relaxed": 0.1}, "barrier_eV": {"r²SCAN": 1.18, "HSE06, relaxed": 1.32}, "barrier's_range_across_methods": {"eV": 0.41, "percent_of_their_mean": 30}, "zero-point_change_eV": -0.07, "other_saddles_that_slow_it": [{"over_r²SCAN's_highest_eV": {"r²SCAN": -0.01, "HSE06": 0.19, "DD-PBE0": 0.24, "HISS": 0.4}, "imaginary_wavenumber_cm⁻¹": 116, "zero-point_change_eV": -0.14, "prefactor_THz": {"100 °C": 220.0, "250 °C": 110.0, "400 °C": 83.0}}], "rates": {"100 °C": {"prefactor_THz": 27.0, "log10_of_the_rate_per_second": {"r²SCAN": -2.5, "HSE06": -6.1, "DD-PBE0": -7.4, "HISS": -12.5, "HSE06, relaxed": -6.1}, "range_in_decades": 10.1}, "250 °C": {"prefactor_THz": 19.0, "log10_of_the_rate_per_second": {"r²SCAN": 1.9, "HSE06": -0.6, "DD-PBE0": -1.5, "HISS": -5.1, "HSE06, relaxed": -0.6}, "range_in_decades": 7.0}, "400 °C": {"prefactor_THz": 17.0, "log10_of_the_rate_per_second": {"r²SCAN": 4.4, "HSE06": 2.5, "DD-PBE0": 1.8, "HISS": -1.0, "HSE06, relaxed": 2.5}, "range_in_decades": 5.3}}, "notes": ["Its rates count the other saddle given too, while the barrier and the prefactor beside them are those of r²SCAN's highest alone. A height over it is from single points at both saddles, as the search left them, with spin tested only at a narrow gap. Relaxed HSE06 takes HSE06's."]}], "barriers_of_the_other_hops_that_were_found,_in_r²SCAN_at_the_lower_cutoff_eV": [2.71, 2.96, 3.02, 3.34]}], "note_on_the_runs": "A run of rough relaxations has up to four, with the time of all and the steps of the longest.", "run_times": ["rough r²SCAN relaxations of a search, in our DFT code, 5 runs (174 atoms): 350 to 1,033 s each on 4 vCPUs (AMD EPYC, AMD EPYC 9755, Intel Xeon).", "rough r²SCAN bands, with their saddles and descents, in our DFT code, 9 runs (174 atoms): 504 to 7,079 s each on 4 vCPUs (AMD EPYC, AMD EPYC 9755, Intel Xeon).", "r²SCAN saddle search and single point, in our DFT code (174 atoms): 337 s on 8 vCPUs (Intel Xeon).", "single points in HSE06, DD-PBE0, HISS, with the search for lower states, in our DFT code, 2 runs (174 atoms): 736 to 1,365 s each on 16 vCPUs (AMD EPYC, Intel Xeon 6975P-C).", "HSE06 saddle search and single point, in our DFT code (174 atoms): 969 s on 16 vCPUs (Intel Xeon).", "r²SCAN relaxation and single point, in our DFT code (174 atoms): 201 s on 8 vCPUs (AMD EPYC).", "HSE06 relaxation and single point, in our DFT code (174 atoms): 679 s on 16 vCPUs (Intel Xeon 6975P-C).", "the whole cell's rough r²SCAN force constants, by finite differences, in our DFT code, 2 runs (174 atoms): 19,022 to 21,739 s each on 4 vCPUs (Intel Xeon).", "the whole cell's rough r²SCAN force constants, by finite differences, in our DFT code (174 atoms): 232 s on one H100.", "single points in r²SCAN, HSE06, DD-PBE0, HISS, with the search for lower states, in our DFT code, 2 runs (174 atoms): 55 to 63 s each on one H100."]}